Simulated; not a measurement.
{"material": "Pnma MoO₃(100) on I4/m Ga₂Te₅(101)", "family": "junctions of semiconductors and insulators", "design": {"substrate": "Ga2Te5", "film": "MoO3", "fit": 1}, "method": "One abrupt interface between two stoichiometric slabs in vacuum, at 0 K, with the film strained to the substrate. Indices are on the axes of each space group's standard setting. Each crystal was relaxed beforehand in r²SCAN+rVV10 in VASP. The learned potential PET-MAD ranked its faces and endings, and with D3 chose the arrangement, and but for magnetic metals and some other magnets set the film's thinning and inner displacements and each slab's far face, which DFT holds as they are. r²SCAN+rVV10 in our DFT code (PAW, 480 eV, dipole correction) relaxed up to 6 Å on each side of the interface, and the same atoms of each slab alone, for up to three pairs of endings. The values are those of the pair with the highest work of separation less the cost of its two cuts, which is the potential's less what the bare slabs gain in DFT. Band edges are those of the unstrained bulk crystals in HSE06, plus any spin–orbit shift from r²SCAN in VASP, lined up by the atoms' potentials in each slab's middle, and followed to the interface along any field there.", "check_against_measurements": {"summary": "The valence offsets were compared with published measurements on 103 pairs, whatever face was measured, and the conduction offsets on 40, many of them derived from measured gaps. They were 0.91 and 0.93 eV off (root mean square). Half of the valence offsets were within 0.38 eV, but 19 missed by over 1 eV, and the worst by 3.9 eV. Sorted afterwards, those with a face that is said to be made neutral by a partly filled plane, or with a warning of a field, did no better than predicting no change, and those with a gap of over 6 eV were about 1.2 eV off. The work and the dipole are unchecked. About a fifth of the library was added after this comparison: most of its magnets, ordered alloys and semimetals, every crystal of over 24 atoms, and those with Pr, Nd or a noble gas.", "properties": {"valence offset": {"bar": "missed, with a mean error in a change of 0.92 eV, against a bar of 0.35 and 1.76 for predicting no change", "least_change_taken_as_resolved": "0.95 eV"}, "conduction offset": {"bar": "missed, with a mean error in a change of 0.70 eV, against a bar of 0.35 and 1.42 for predicting no change", "least_change_taken_as_resolved": "0.95 eV"}}}, "warnings": ["Nothing tests how far the two crystals would react in time, or whether this interface could be grown. Other faces, endings or oxygen contents can give very different values."], "caution": "Some of these results are doubtful; see the notes after them.", "substrate": {"formula": "Ga2Te5", "space_group": "I4/m", "lattice_lengths_A": [8.016, 8.016, 6.861], "face": "(101)", "cells_in_the_ending": 1, "outer_planes_before_relaxing": "Te, Ga at 0.4 Å, Te at 0.8 Å, Te at 1.7 Å", "on_the_relaxed_bare_face": "each element's outermost atom lies at a depth of 0.0 Å for Te and 1.4 Å for Ga", "hse06_gap_eV": 1.5, "r2scan_rvv10_gap_without_spin_orbit_coupling_eV": 1.18, "spin_orbit_coupling_included": true, "bare_ionisation_energy_eV": 5.44, "bare_electron_affinity_eV": 3.94}, "film": {"formula": "MoO3", "space_group": "Pnma", "lattice_lengths_A": [13.616, 3.687, 3.901], "face": "(100)", "cells_in_the_ending": 1, "outer_planes_before_relaxing": "O, MoO at 1.8 Å, O at 2.2 Å", "on_the_relaxed_bare_face": "each element's outermost atom lies at a depth of 0.0 Å for O and 1.7 Å for Mo", "note": "The lattice lengths are the unstrained crystal's, and the bare levels the strained film's.", "hse06_gap_eV": 3.2, "r2scan_rvv10_gap_without_spin_orbit_coupling_eV": 2.25, "spin_orbit_coupling_included": true, "bare_ionisation_energy_eV": 9.62, "bare_electron_affinity_eV": 6.42}, "fit": "6 cells of MoO₃(100) on 2 of Ga₂Te₅(101), with [001] along [010], in 84.6 Å² and 214 atoms; the film is strained by +2.7% and −4.6% in the plane and +2.4% along its normal", "values": {"valence_offset_eV": -3.19, "conduction_offset_eV": -1.49, "work_of_separation_J_per_m2": 0.2, "shortest_distance_across_A": 2.12, "interface_dipole_eV": 0.99, "alignment": "staggered (type II), with the lower conduction edge in MoO₃ and the higher valence edge in Ga₂Te₅"}, "standard_errors": {"valence_offset_eV": 0.2, "conduction_offset_eV": 0.2, "interface_dipole_eV": 0.2}, "definitions": {"valence_offset_eV": "The film's valence edge less the substrate's.", "conduction_offset_eV": "The film's conduction edge less the substrate's.", "work_of_separation_J_per_m2": "The energy to part the interface into two relaxed slabs, with the film still strained.", "shortest_distance_across_A": "The shortest distance between an atom of the substrate and one of the film.", "interface_dipole_eV": "How far joining raises the film's levels against the substrate's, from where a common vacuum level puts them.", "standard_errors": "Rough allowances for tied endings, a field in a slab, charge in r²SCAN's bands or a semimetal's gap on the k-mesh. They aren't statistical, and leave out the method's own error."}, "search": ["the learned potential PET-MAD, with D3's dispersion, relaxed 32 placings, and has a work of separation of 0.41 J/m² for this one", "Ga₂Te₅ ends, before relaxing and in one cell of its face, in Te, Ga at 0.4 Å, Te at 0.8 Å, Te at 1.7 Å", "MoO₃ ends, before relaxing and in one cell of its face, in O, MoO at 1.8 Å, O at 2.2 Å"], "other_endings": [], "bonding": "shortest distance across 2.12 Å (O–Ga, the film's atom first); contacts within 1.17 times their covalent radii and 0.7 Å of both atoms' shortest: O–Ga 1.2 per nm² at 2.12 Å", "structure": {"cell_A": [[-4.849, 6.383, 0.0], [-8.402, -6.383, 0.0], [0.0, 0.0, 60.48]], "symbols": "Te Ga Te Te Te Ga Te Te Ga Te Te Te Ga Te Te Ga Te Te Te Ga Te Te Ga Te Te Te Ga Te Te Ga Te Te Te Ga Te Te Ga Te Te Te Ga Te Te Ga Te Te Te Ga Te Te Ga Te Te Te Ga Te Te Ga Te Te Te Ga Te Te Ga Te Te Te Ga Te O Mo O O O O Mo O O Mo O O O O Mo O O Mo O O O O Mo O O Mo O O O O Mo O O Mo O O O O Mo O O Mo O O O O Mo O O Mo O O O O Mo O O Mo O O O O Mo O O Mo O O O O Mo O O Mo O O O O Mo O O Mo O O O O Mo O O Mo O O O O Mo O O Mo O O O O Mo O O Mo O O O O Mo O O Mo O O O O Mo O O Mo O O O O Mo O O Mo O O O O Mo O O Mo O O O O Mo O", "substrate_atoms": 70, "positions_from_the_learned_potential_A": [[-11.58, -1.9, 6.83], [-4.32, 2.76, 8.27], [-8.48, -4.59, 7.83], [-9.39, -1.82, 8.63], [-3.3, 0.95, 9.86], [-5.91, 0.62, 10.09], [-4.94, 4.56, 10.5], [-8.64, -4.7, 12.33], [-7.68, -0.8, 12.74], [-10.29, -1.07, 13.08], [-4.37, 1.71, 14.05], [-5.07, 4.5, 15.01], [-9.46, -2.15, 15.35], [-1.87, 1.75, 15.77], [-10.42, -1.02, 17.54], [-2.83, 2.88, 17.96], [-5.44, 2.61, 18.29], [-7.92, -0.98, 19.26], [-2.0, 1.8, 20.22], [-4.61, 1.53, 20.56], [-12.05, -0.95, 20.98], [-5.57, 2.67, 22.75], [-6.39, 0.18, 23.17], [-9.0, -0.09, 23.51], [-3.07, 2.7, 24.47], [-12.18, -0.9, 25.44], [-8.16, -1.17, 25.77], [-8.98, -3.65, 26.19], [-9.14, -0.14, 27.97], [-9.94, -2.58, 28.48], [-4.13, 3.54, 28.93], [-6.34, 0.02, 29.81], [-8.99, -3.59, 30.72], [-3.15, 2.4, 31.18], [-3.98, -0.03, 31.33], [-4.95, -1.9, 6.83], [-6.09, -3.63, 8.27], [-6.7, 1.8, 7.83], [-2.77, -1.82, 8.63], [-9.92, 0.95, 9.86], [-7.69, -5.76, 10.09], [-6.72, -1.83, 10.5], [-6.87, 1.68, 12.33], [-1.06, -0.8, 12.74], [-3.67, -1.07, 13.08], [-6.15, -4.67, 14.05], [-6.85, -1.88, 15.01], [-2.83, -2.15, 15.35], [-8.5, 1.75, 15.77], [-3.79, -1.02, 17.54], [-4.61, -3.5, 17.96], [-7.22, -3.77, 18.29], [-1.3, -0.98, 19.26], [-8.62, 1.8, 20.22], [-6.39, -4.85, 20.56], [-5.42, -0.95, 20.98], [-7.35, -3.72, 22.75], [-13.01, 0.18, 23.17], [-2.37, -0.09, 23.51], [-4.85, -3.68, 24.47], [-5.55, -0.9, 25.44], [-1.54, -1.17, 25.77], [-7.2, 2.73, 26.19], [-2.52, -0.02, 27.89], [-3.25, -2.45, 28.38], [-5.86, -2.83, 28.68], [-13.12, 0.03, 29.73], [-7.28, 2.72, 30.61], [-9.68, 1.75, 30.26], [-10.89, -0.15, 31.41], [-8.28, -5.06, 53.65], [-8.4, -4.9, 52.0], [-9.44, -3.53, 51.8], [-1.16, 0.11, 51.38], [-10.64, -1.95, 49.5], [-2.36, 1.69, 49.11], [-3.4, 3.06, 48.89], [-3.51, 3.2, 47.23], [-9.3, -3.71, 46.58], [-9.18, -3.87, 44.91], [-10.58, -2.06, 44.71], [-2.42, 1.76, 44.31], [-9.38, -3.61, 42.51], [-1.22, 0.21, 42.11], [-2.62, 2.02, 41.9], [-2.51, 1.85, 40.24], [-8.3, -5.06, 39.63], [-8.41, -4.94, 37.97], [-9.45, -3.56, 37.72], [-1.18, 0.09, 37.27], [-10.69, -1.94, 35.31], [-2.35, 1.74, 34.95], [-3.42, 3.06, 34.75], [-3.54, 3.16, 32.98], [-10.7, -1.87, 53.65], [-10.82, -1.71, 52.0], [-11.87, -0.34, 51.8], [-3.59, 3.3, 51.38], [-8.21, -5.14, 49.5], [-4.79, 4.88, 49.11], [-0.98, -0.13, 48.89], [-1.08, 0.01, 47.23], [-11.72, -0.52, 46.58], [-11.61, -0.68, 44.91], [-8.15, -5.25, 44.71], [-4.84, 4.95, 44.31], [-11.8, -0.42, 42.51], [-3.64, 3.4, 42.11], [-5.04, 5.21, 41.9], [-4.93, 5.04, 40.24], [-10.72, -1.87, 39.63], [-10.84, -1.74, 37.97], [-11.9, -0.38, 37.74], [-3.59, 3.29, 37.26], [-8.19, -5.23, 35.46], [-4.82, 4.8, 34.91], [-0.98, -0.18, 34.85], [-1.14, 0.09, 33.19], [-2.68, -0.8, 53.65], [-2.8, -0.65, 52.0], [-3.84, 0.73, 51.8], [-3.97, -2.01, 51.38], [-5.04, 2.3, 49.5], [-5.16, -0.44, 49.11], [-6.2, 0.93, 48.89], [-6.31, 1.08, 47.23], [-3.7, 0.55, 46.58], [-3.58, 0.38, 44.91], [-4.98, 2.19, 44.71], [-5.22, -0.37, 44.31], [-3.78, 0.64, 42.51], [-4.02, -1.92, 42.11], [-5.42, -0.11, 41.9], [-5.31, -0.28, 40.24], [-2.69, -0.8, 39.63], [-2.8, -0.66, 37.97], [-3.82, 0.73, 37.73], [-3.98, -2.01, 37.34], [-4.98, 2.26, 35.38], [-5.18, -0.48, 34.9], [-6.22, 0.9, 34.85], [-6.48, 1.14, 33.21], [-5.1, 2.39, 53.65], [-5.22, 2.55, 52.0], [-6.27, 3.92, 51.8], [-6.39, 1.18, 51.38], [-2.61, -0.89, 49.5], [-7.59, 2.76, 49.11], [-3.78, -2.26, 48.89], [-3.88, -2.12, 47.23], [-6.12, 3.74, 46.58], [-6.0, 3.58, 44.91], [-2.55, -1.0, 44.71], [-7.64, 2.82, 44.31], [-6.2, 3.83, 42.51], [-6.44, 1.27, 42.11], [-7.84, 3.08, 41.9], [-7.73, 2.92, 40.24], [-5.12, 2.39, 39.63], [-5.2, 2.52, 37.97], [-6.25, 3.9, 37.72], [-6.37, 1.15, 37.34], [-2.64, -0.89, 35.41], [-7.53, 2.72, 35.21], [-3.76, -2.35, 34.91], [-3.9, -2.38, 33.23], [-5.48, -2.93, 53.65], [-5.6, -2.77, 52.0], [-6.64, -1.4, 51.8], [-6.77, -4.14, 51.38], [-7.84, 0.18, 49.5], [-7.96, -2.56, 49.11], [-9.0, -1.2, 48.89], [-9.11, -1.05, 47.23], [-6.5, -1.58, 46.58], [-6.38, -1.74, 44.91], [-7.78, 0.07, 44.71], [-8.02, -2.5, 44.31], [-6.58, -1.49, 42.51], [-6.82, -4.05, 42.11], [-8.22, -2.24, 41.9], [-8.11, -2.4, 40.24], [-5.5, -2.93, 39.63], [-5.62, -2.79, 37.98], [-6.67, -1.43, 37.74], [-6.77, -4.19, 37.35], [-7.83, 0.14, 35.49], [-8.0, -2.64, 35.25], [-8.96, -1.26, 34.88], [-8.84, -1.18, 33.2], [-7.9, 0.26, 53.65], [-8.02, 0.42, 52.0], [-9.07, 1.79, 51.8], [-9.19, -0.95, 51.38], [-5.41, -3.01, 49.5], [-10.39, 0.63, 49.11], [-6.58, -4.39, 48.89], [-6.68, -4.24, 47.23], [-8.92, 1.61, 46.58], [-8.81, 1.45, 44.91], [-5.35, -3.12, 44.71], [-10.44, 0.7, 44.31], [-9.0, 1.71, 42.51], [-9.24, -0.86, 42.11], [-10.64, 0.95, 41.9], [-10.53, 0.79, 40.24], [-7.92, 0.26, 39.63], [-8.02, 0.4, 37.97], [-9.05, 1.77, 37.73], [-9.24, -0.95, 37.31], [-5.4, -3.06, 35.51], [-10.38, 0.62, 34.82], [-6.59, -4.39, 34.86], [-6.81, -4.01, 33.24]], "relaxed_positions_A": [[-11.58, -1.9, 6.83], [-4.32, 2.76, 8.27], [-8.48, -4.59, 7.83], [-9.39, -1.82, 8.63], [-3.3, 0.95, 9.86], [-5.91, 0.62, 10.09], [-4.94, 4.56, 10.5], [-8.64, -4.7, 12.33], [-7.68, -0.8, 12.74], [-10.29, -1.07, 13.08], [-4.37, 1.71, 14.05], [-5.07, 4.5, 15.01], [-9.46, -2.15, 15.35], [-1.87, 1.75, 15.77], [-10.42, -1.02, 17.54], [-2.83, 2.88, 17.96], [-5.44, 2.61, 18.29], [-7.92, -0.98, 19.26], [-2.0, 1.8, 20.22], [-4.61, 1.53, 20.56], [-12.05, -0.95, 20.98], [-5.57, 2.67, 22.75], [-6.39, 0.18, 23.17], [-9.0, -0.09, 23.51], [-3.07, 2.7, 24.47], [-12.18, -0.9, 25.44], [-8.16, -1.17, 25.77], [-8.98, -3.65, 26.19], [-9.13, -0.11, 27.99], [-9.93, -2.57, 28.45], [-4.14, 3.55, 28.84], [-6.38, 0.03, 29.8], [-9.02, -3.61, 30.73], [-3.19, 2.36, 31.02], [-4.05, -0.01, 31.39], [-4.95, -1.9, 6.83], [-6.09, -3.63, 8.27], [-6.7, 1.8, 7.83], [-2.77, -1.82, 8.63], [-9.92, 0.95, 9.86], [-7.69, -5.76, 10.09], [-6.72, -1.83, 10.5], [-6.87, 1.68, 12.33], [-1.06, -0.8, 12.74], [-3.67, -1.07, 13.08], [-6.15, -4.67, 14.05], [-6.85, -1.88, 15.01], [-2.83, -2.15, 15.35], [-8.5, 1.75, 15.77], [-3.79, -1.02, 17.54], [-4.61, -3.5, 17.96], [-7.22, -3.77, 18.29], [-1.3, -0.98, 19.26], [-8.62, 1.8, 20.22], [-6.39, -4.85, 20.56], [-5.42, -0.95, 20.98], [-7.35, -3.72, 22.75], [-13.01, 0.18, 23.17], [-2.37, -0.09, 23.51], [-4.85, -3.68, 24.47], [-5.55, -0.9, 25.44], [-1.54, -1.17, 25.77], [-7.2, 2.73, 26.19], [-2.56, -0.03, 27.9], [-3.29, -2.48, 28.37], [-5.9, -2.84, 28.65], [-13.18, 0.03, 29.72], [-7.34, 2.7, 30.63], [-9.75, 1.74, 30.23], [-10.96, -0.11, 31.46], [-8.27, -5.07, 53.58], [-8.39, -4.92, 51.93], [-9.44, -3.54, 51.72], [-1.16, 0.1, 51.31], [-10.63, -1.97, 49.43], [-2.36, 1.68, 49.04], [-3.39, 3.04, 48.82], [-3.5, 3.19, 47.15], [-9.29, -3.72, 46.51], [-9.17, -3.89, 44.84], [-10.57, -2.08, 44.63], [-2.41, 1.74, 44.24], [-9.37, -3.63, 42.43], [-1.21, 0.19, 42.04], [-2.61, 2.0, 41.83], [-2.5, 1.84, 40.17], [-8.29, -5.07, 39.56], [-8.42, -4.93, 37.9], [-9.46, -3.56, 37.68], [-1.18, 0.09, 37.26], [-10.68, -1.96, 35.31], [-2.37, 1.73, 34.88], [-3.44, 3.09, 34.68], [-3.56, 3.17, 32.94], [-10.7, -1.88, 53.58], [-10.82, -1.72, 51.93], [-11.86, -0.35, 51.72], [-3.58, 3.29, 51.31], [-8.21, -5.16, 49.43], [-4.78, 4.87, 49.04], [-0.97, -0.15, 48.82], [-1.07, -0.0, 47.15], [-11.71, -0.53, 46.51], [-11.6, -0.7, 44.84], [-8.15, -5.27, 44.63], [-4.84, 4.94, 44.24], [-11.8, -0.44, 42.43], [-3.64, 3.38, 42.04], [-5.04, 5.19, 41.83], [-4.93, 5.03, 40.17], [-10.71, -1.88, 39.56], [-10.85, -1.73, 37.9], [-11.9, -0.37, 37.69], [-3.58, 3.28, 37.25], [-8.2, -5.23, 35.46], [-4.82, 4.82, 34.86], [-1.0, -0.14, 34.77], [-1.13, 0.08, 33.11], [-2.67, -0.82, 53.58], [-2.79, -0.66, 51.93], [-3.83, 0.71, 51.72], [-3.96, -2.03, 51.31], [-5.03, 2.29, 49.43], [-5.16, -0.45, 49.04], [-6.19, 0.92, 48.82], [-6.3, 1.06, 47.15], [-3.69, 0.53, 46.51], [-3.57, 0.37, 44.84], [-4.97, 2.18, 44.63], [-5.21, -0.38, 44.24], [-3.77, 0.63, 42.43], [-4.01, -1.93, 42.04], [-5.41, -0.13, 41.83], [-5.3, -0.29, 40.17], [-2.69, -0.82, 39.56], [-2.8, -0.65, 37.9], [-3.84, 0.72, 37.69], [-3.97, -2.01, 37.3], [-4.98, 2.26, 35.4], [-5.18, -0.49, 34.99], [-6.22, 0.91, 34.9], [-6.48, 1.09, 33.25], [-5.1, 2.37, 53.58], [-5.22, 2.53, 51.93], [-6.26, 3.9, 51.72], [-6.38, 1.16, 51.31], [-2.6, -0.9, 49.43], [-7.58, 2.74, 49.04], [-3.77, -2.28, 48.82], [-3.88, -2.13, 47.15], [-6.11, 3.72, 46.51], [-6.0, 3.56, 44.84], [-2.55, -1.01, 44.63], [-7.64, 2.81, 44.24], [-6.2, 3.82, 42.43], [-6.44, 1.26, 42.04], [-7.84, 3.06, 41.83], [-7.73, 2.9, 40.17], [-5.11, 2.37, 39.56], [-5.21, 2.53, 37.9], [-6.25, 3.9, 37.68], [-6.37, 1.16, 37.29], [-2.62, -0.9, 35.41], [-7.55, 2.72, 35.18], [-3.79, -2.32, 34.92], [-3.99, -2.38, 33.25], [-5.47, -2.95, 53.58], [-5.59, -2.79, 51.93], [-6.64, -1.42, 51.72], [-6.76, -4.16, 51.31], [-7.83, 0.16, 49.43], [-7.96, -2.58, 49.04], [-8.99, -1.21, 48.82], [-9.1, -1.07, 47.15], [-6.49, -1.6, 46.51], [-6.37, -1.76, 44.84], [-7.77, 0.05, 44.63], [-8.01, -2.51, 44.24], [-6.57, -1.5, 42.43], [-6.81, -4.06, 42.04], [-8.21, -2.25, 41.83], [-8.1, -2.42, 40.17], [-5.49, -2.95, 39.56], [-5.62, -2.79, 37.9], [-6.67, -1.43, 37.7], [-6.77, -4.2, 37.3], [-7.84, 0.14, 35.56], [-7.99, -2.62, 35.24], [-8.97, -1.23, 34.88], [-8.8, -1.13, 33.21], [-7.9, 0.25, 53.58], [-8.02, 0.4, 51.93], [-9.06, 1.78, 51.72], [-9.18, -0.97, 51.31], [-5.41, -3.03, 49.43], [-10.38, 0.61, 49.04], [-6.57, -4.4, 48.82], [-6.68, -4.26, 47.15], [-8.91, 1.59, 46.51], [-8.8, 1.43, 44.84], [-5.35, -3.14, 44.63], [-10.44, 0.68, 44.24], [-9.0, 1.69, 42.43], [-9.24, -0.87, 42.04], [-10.64, 0.94, 41.83], [-10.53, 0.77, 40.17], [-7.91, 0.24, 39.56], [-8.03, 0.4, 37.89], [-9.06, 1.78, 37.7], [-9.24, -0.96, 37.28], [-5.41, -3.06, 35.58], [-10.37, 0.62, 34.87], [-6.59, -4.38, 34.89], [-6.76, -4.01, 33.27]], "largest_force_eV_per_A": 0.071}, "notes_on_the_results": {"warnings": ["In r²SCAN's narrower gaps the two crystals' bands overlap, so charge that passes between them may make the offsets too small."]}, "run_times": ["structure search with the learned potential PET-MAD and D3 (214 atoms): 674 s on 16 vCPUs (AMD EPYC).", "r²SCAN+rVV10 potentials and edges of a bulk crystal in our DFT code, 2 runs (7 to 16 atoms): 6 to 7 s each on 16 vCPUs (AMD EPYC, Intel Xeon).", "HSE06 band edges of a bulk crystal in our DFT code, 2 runs (7 to 16 atoms): 8 to 13 s each on 16 vCPUs (AMD EPYC, Intel Xeon).", "r²SCAN+rVV10 relaxation of a slab in our DFT code, 3 runs (70 to 214 atoms): 88 to 1,385 s each on 16 vCPUs (AMD EPYC).", "r²SCAN+rVV10 single point of a slab in our DFT code, 3 runs (70 to 214 atoms): 57 to 389 s each on 16 vCPUs (AMD EPYC)."]}